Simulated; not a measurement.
{"formula": "Cs2Cr2O7", "space_group": "C2/c", "property": "band gap", "method": {"name": "HSE06, without phonons or spin–orbit coupling, but for the values that name the coupling", "program": "dft", "known_error": "We have no test on chromates, and in our tests on 35 oxides of other early transition metals with wide gaps, HSE06 lay 1.0 eV above the measured edge of absorption on average."}, "notes": ["The chromate ion also absorbs light below this gap, by an excitation within the ion, so the gap is no edge of absorption.", "HSE06's band edges were sought on its k-mesh, at points where the ground state's bands lie at or near their edges, and where its own levels pointed to a narrower gap. So a place that symmetry doesn't fix is usually taken from those bands, and is only rough.", "Coordinates of k are in the reciprocal axes of the conventional cell."], "structure": {"cell": {"a": 13.818, "b": 7.901, "c": 8.075, "beta": 91.06}, "sites": [["Cs", "8f", 0.1453, 0.1469, 0.3397], ["Cr", "8f", 0.0983, 0.3301, 0.8486], ["O", "4e", 0, 0.5636, 0.25], ["O", "8f", 0.0584, 0.2063, 0.9905], ["O", "8f", 0.1519, 0.2161, 0.7125], ["O", "8f", 0.1727, 0.467, 0.9242]], "relaxed_in": "r²SCAN", "starting_structure": "a guess, made by putting other elements into another crystal's structure, and relaxing or resizing it with learned potentials"}, "values": {"band_gap_eV": 4.36, "gap_type": "indirect, but nearly direct", "valence_top_at": "near k = (0.37, 0.44, 0.2)", "conduction_bottom_at": "Γ", "least_direct_gap_eV": 4.39, "least_direct_gap_at": "near k = (0.33, 0.4, 0.17)", "band_gap_with_spin_orbit_eV": 4.36}, "ground_state": {"method": "r²SCAN", "program": "dft", "energy_above_hull_meV_per_atom": 0, "band_gap_eV": 3.15, "magnetic_order": "none"}, "notes_on_the_results": {"notes": ["Spin–orbit coupling doesn't change the gap in r²SCAN on this structure, and so is taken not to change HSE06's."]}, "run_times": {"this_property": ["HSE06 single point with band energies (22 atoms, 18 k-points, bands at 8 k-points): 20 s on 16 vCPUs (AMD EPYC).", "r²SCAN+SOC single point with band energies (22 atoms, 3×3×3 k-mesh, with a search for the band edges over many further k-points): 32 s on 16 vCPUs (Intel Xeon).", "Together these used 14 vCPU-minutes.", "Of these, the runs added for a study of the band edges with spin–orbit coupling (methods run: r²SCAN+SOC) used 8.5 vCPU-minutes.", "A calculation may also rest on runs that weren't added for it."]}}